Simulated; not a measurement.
{"property": "how strain changes a point defect's energies", "host": "zircon-type ZrSiO4", "formula": "ZrSiO4", "defect": "a vacancy of Si paired with an interstitial H", "symbol": "v_Si–H_i", "method": "Plane-wave PAW DFT, in a supercell of 180 sites with one k-point away from Γ, Gaussian smearing of 0.01 eV and no symmetry, at 0 K and without vibrations, dispersion or spin–orbit coupling. Each charge starts from its own lowest site, structure and spin, which a search of many sites, rebonded shapes and random moves had found in r²SCAN and HSE06, without strain and with an older build. HSE06 relaxed the atoms to 0.005 eV/Å without strain, and to 0.01 at each strain of the series. DD-r²SCAN and r²SCAN each moved the atoms again, without strain. Each method has its own lattice and elastic constants, and its cutoff's middle is 510 eV in HSE06, 570 eV in DD-r²SCAN and 570 eV in r²SCAN. DD-r²SCAN is a dielectric-dependent global hybrid on r²SCAN, whose 25.7% of exact exchange is the inverse of r²SCAN's optical permittivity. Each relaxed cell was searched for lower electronic states. A strained one starts from the unstrained structure and magnetic order, so another form may come lower under strain. Dipoles come from the stress less the perfect supercell's, averaged over the defect's own symmetry. Charged formation energies have Kumagai and Oba's correction, with r²SCAN's static permittivity and its slope in the strain. Their dipoles take the band edge's own slope, in place of the program's estimated offset.", "known_error": "Against measurements, and as a share of their mean size, HSE06 missed the volumes of 12 dopants in Si, Ge, GaAs and diamond by 20% on average, the pressure shifts of 16 levels in Si, Ge, GaAs and InP by 19%, and the traceless dipoles of 6 defects in Si and diamond by 26%, with every clear sign right. Most of those levels' shifts are largely the band's own. No other host was checked, and so no oxide or nitride.", "definitions": "Strain and stress are positive in tension. The conventional cell's a lies along x and its b in the plane of x and y, and tensors are listed as xx, yy, zz, yz, xz and xy. The elastic dipole is minus the formation energy's slope in the strain, with the atoms' chemical potentials fixed. The relaxation volume is that energy's slope in the pressure, where 1 Å³ is 6.24 meV/GPa. It's the crystal's change of volume at a fixed number of sites. An atom's listed neighbours are only its nearest, and may leave out bonds that are over about a tenth longer. So these volumes and the series leave out the new site that a vacancy's atom may take elsewhere, which its formation volume and enthalpy would include. A charged defect's values depend on where its electrons go, and have the Fermi level tied to the valence band's top unless they name the conduction band. Where a strain splits either edge, dipoles and slopes take its mean, while the series takes the highest valence state and the lowest conduction one. Under biaxial strain the crystal is a film on the named plane with a free face, and under uniaxial stress a bar along the named direction with free sides, both by linear elasticity. Slopes are for the printed orientation under each equivalent plane or direction. The series takes at each sign the one that lowers the energy most, as if the defect could turn. The values hold only for the printed form and its copies under the host's symmetry. Any form on an unlike site or along an unlike bond wasn't strained, though it can lie close in energy and have slopes of the other sign.", "notes": ["By the search it can also take the charge 0 and +1, at which it wasn't strained."], "host_crystal": {"space_group": "I4_1/amd", "a_b_c_Å": {"HSE06": [6.616, 6.616, 5.966], "DD-r²SCAN": [6.585, 6.585, 5.952], "r²SCAN": [6.623, 6.623, 5.988]}, "volume_per_atom_Å3": {"HSE06": 10.88, "DD-r²SCAN": 10.75, "r²SCAN": 10.94}, "bulk_modulus_GPa": {"HSE06": 223, "DD-r²SCAN": 238, "r²SCAN": 223}, "elastic_constants_in_HSE06_GPa": {"C11": 415, "C12": 65, "C13": 156, "C33": 491, "C44": 111, "C66": 50}, "band_gap_eV": {"HSE06": 6.49, "DD-r²SCAN": 7.79, "r²SCAN": 5.24}, "gap_under_pressure_meV_per_GPa": {"HSE06": 27.5, "DD-r²SCAN": 26.8, "r²SCAN": 27.6}, "dipole_to_add_per_unit_charge_for_the_conduction_band_in_HSE06_eV": [6.3, 6.3, 5.6, 0.0, 0.0, 0.0]}, "states": [{"charge": -3, "net_spin_μB": 0, "structure_in_HSE06": {"point_group_within_0.1_Å": "m", "in_words": "One H has 1 O at 0.98 Å, and lies 0.82 Å from a site of Si, which in the perfect crystal has 4 neighbours at a mean 1.62 Å.", "nearest_atoms_Å": ["H 0.00 0.00 0.00", "O -0.01 0.50 0.84"]}, "Bader_charges_and_volumes_in_HSE06": "H +0.66 e and 1.4 Å³; the perfect host's O -1.53 e and 13.3 Å³; the perfect host's Si +3.30 e and 2.8 Å³; the perfect host's Zr +2.81 e and 9.5 Å³", "elastic_dipole_eV": {"HSE06": [11.3, 13.5, 20.3, -2.5, 0.0, 0.0], "DD-r²SCAN": [10.6, 13.1, 20.4, -2.6, 0.0, 0.0], "r²SCAN": [10.2, 12.5, 19.3, -2.4, 0.0, 0.0]}, "relaxation_volume_Å3": {"HSE06": 10.1, "DD-r²SCAN": 9.2, "r²SCAN": 9.4}, "relaxation_volume_with_the_Fermi_level_at_the_conduction_band_Å3": {"HSE06": -3.2, "DD-r²SCAN": -3.7, "r²SCAN": -3.9}, "slopes_of_the_formation_energy": {"meV_per_%_of_biaxial_strain": {"(0 0 1)": {"HSE06": -120, "DD-r²SCAN": -108, "r²SCAN": -104}}, "meV_per_%_of_strain_under_uniaxial_stress": {"[1 0 0]": {"HSE06": -46, "DD-r²SCAN": -39, "r²SCAN": -38}, "[0 1 0]": {"HSE06": -69, "DD-r²SCAN": -64, "r²SCAN": -61}}}}], "agreement_of_the_methods": "Each of the defect's volumes and slopes has 3 methods. Of the 5 that aren't close to zero, they agree on every sign, and their range is a median 14% of the largest size.", "series_in_HSE06": {"hydrostatic_pressure": {"volume_change_%": [-1.5, 0.0, 1.5], "pressure_GPa": [3.49, 0.0, -3.21], "band_gap_eV": [6.585, 6.493, 6.4], "charge_-3": {"change_in_formation_energy_meV": [195, 0, -224], "mean_distance_from_H_to_its_1_nearest_O_Å": [0.977, 0.976, 0.974]}}, "biaxial_strain_on_(0 0 1)": {"strain_%": [-2.0, -1.0, 0.0, 1.0, 2.0], "stress_GPa": [-8.5, -4.03, 0.0, 3.61, 6.8], "volume_change_per_unit_strain": 1.37, "band_gap_eV": [6.677, 6.583, 6.493, 6.401, 6.307], "rise_of_the_valence_top_beyond_its_mean_slope_meV": [0, 2, 0, 2, 7], "charge_-3": {"change_in_formation_energy_meV": [203, 105, 0, -142, -310], "mean_distance_from_H_to_its_1_nearest_O_Å": [0.977, 0.976, 0.976, 0.975, 0.974]}}, "uniaxial_stress_along_[1 0 0]_unless_another_is_named": {"strain_%": [-1.0, 0.0, 1.0], "stress_GPa": [-3.79, 0.0, 3.49], "volume_change_per_unit_strain": 0.65, "band_gap_eV": [6.536, 6.493, 6.449], "charge_-3": {"direction": ["[1 0 0]", null, "[0 1 0]"], "change_in_formation_energy_meV": [40, 0, -77], "mean_distance_from_H_to_its_1_nearest_O_Å": [0.976, 0.976, 0.975]}}}, "run_times": ["HSE06 relaxation and search for lower states of the perfect supercell, in the DFT code (180 atoms): 40 s on one H100.", "HSE06 relaxation and search for lower states, in the DFT code (180 atoms): 46 s on one H100.", "HSE06 relaxations and searches for lower states under strain of the perfect supercell, in the DFT code, 4 runs (180 atoms): 57 to 122 s each on one H200.", "HSE06 relaxations and searches for lower states under strain, in the DFT code (180 atoms): 246 s on one H100.", "DD-r²SCAN relaxation and search for lower states of the perfect supercell, in the DFT code (180 atoms): 60 s on one H100.", "DD-r²SCAN relaxation and search for lower states, in the DFT code (180 atoms): 52 s on one H100.", "r²SCAN relaxation and search for lower states of the perfect supercell, in the DFT code (180 atoms): 416 s on 8 vCPUs (AMD EPYC).", "r²SCAN relaxation and search for lower states, in the DFT code (180 atoms): 298 s on 8 vCPUs (Intel Xeon)."]}